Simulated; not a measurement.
{"formula": "Y3Ga5HfO14", "space_group": "P321", "property": "orbital make-up of the electronic states", "method": {"name": "r²SCAN, with Löwdin's projections of the states", "program": "our DFT code", "known_error": "In our tests on 61 crystals, our DFT code and VASP agreed within 0.05 eV on a centre and 1 point on a share nine times in ten, but another choice of orbitals often changes a share by 10 to 60% of itself, and typically moves a centre by 0.1 eV, or by 0.3 for an early metal's d and 0.7 for a metal's p."}, "notes": ["Our DFT code projects the states on free atoms' orbitals, made orthogonal by Löwdin's method, and our own script averages over energy, so counts and shares are approximate.", "A shell's centre is the mean energy of the middle 80% of its filled states, over all its element's atoms, and its marks are the means around their 10% and 90% points. Its count includes its share of the bonds, so a formally empty shell has one too.", "What a shell has below the lowest energy that is counted, as in the 2s bands of N, O and F, is left out, so its count can be short.", "Energies are from the valence-band top, and states are counted down to −12 eV, or −17 for Ga 4s. A shell may have gaps between its marks, so its centre is a mean and needn't be a level. Weight in a distant band can pull a mark far out, and the centre too.", "The shares of the highest filled and the lowest empty state are means over any states that are degenerate with them. Those within 0.3 eV can differ, since a flatter band nearby can outweigh that state.", "The d shell of Y is wide enough to take in part of the neighbours' states, so its weight in the filled states can be too high.", "These states are calculated without spin–orbit coupling, which would split Hf 5d.", "The remaining notes are on the crystal's structure and ground state.", "The gap in r²SCAN is typically 20 to 30% too narrow, by our tests."], "caution": "Some of these results are doubtful; see the notes after them.", "structure": {"cell": {"a": 8.01, "c": 5.091}, "sites": [["Y", "3e", 0.4253, 0, 0], ["Ga", "2d", "1/3", "2/3", 0.4642], ["Ga", "3f", 0.7537, 0, 0.5], ["Hf", "1a", 0, 0, 0], ["O", "2d", "1/3", "2/3", 0.8186], ["O", "6g", 0.0721, 0.232, 0.7521], ["O", "6g", 0.1338, 0.6718, 0.2874]], "relaxed_in": "r²SCAN", "starting_structure": "a guess, made by putting other elements into another crystal's structure, and relaxing or resizing it with learned potentials"}, "values": {"filled_shells": {"Y 4d": {"electrons_per_atom": 1.1, "centre_eV": -2.24, "lower_mark_eV": -4.4, "upper_mark_eV": -0.7}, "Ga 4s": {"electrons_per_atom": 0.5, "centre_eV": -5.11, "lower_mark_eV": -7.6, "upper_mark_eV": -3.3}, "Ga 4p": {"electrons_per_atom": 0.8, "centre_eV": -3.04, "lower_mark_eV": -4.4, "upper_mark_eV": -1.5}, "Hf 5d": {"electrons_per_atom": 1.7, "centre_eV": -2.94, "lower_mark_eV": -5.0, "upper_mark_eV": -1.0}, "O 2p": {"electrons_per_atom": 5.0, "centre_eV": -1.83, "lower_mark_eV": -4.3, "upper_mark_eV": -0.4}}, "shares_within_0.3_eV_of_the_valence_band_top_percent": {"O 2p": 95, "Y 4d": 1, "Hf 5d": 1, "the rest": 3}, "shares_within_0.3_eV_of_the_conduction_band_bottom_percent": {"Ga 4s": 28, "O 2p": 9, "Hf 5d": 3, "Ga 4p": 2, "the rest": 57}, "shares_of_the_highest_filled_state_percent": {"O 2p": 97, "the rest": 2}, "shares_of_the_lowest_empty_state_percent": {"Ga 4s": 28, "O 2p": 7, "Hf 5d": 3, "Ga 4p": 1, "the rest": 62}}, "ground_state": {"method": "r²SCAN", "program": "our DFT code", "energy_above_hull_meV_per_atom": 75, "magnetic_order": "none"}, "notes_on_the_results": {"notes": ["The rest of the states lies in shells that aren't named, such as most elements' outer s, or in no orbital, as between the atoms. At the conduction-band bottom it is so large that the named shells are a poor description. Most metals' empty p shells aren't projected on, so their neighbours' counts and shares take in part of that weight."]}, "run_times": {"this_property": ["Our DFT code, r²SCAN single point with density of states (23 atoms, 80 k-points, 704-point k-mesh for the density of states): 35 s on 16 vCPUs (AMD EPYC)."]}}